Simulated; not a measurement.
{"film": "amorphous InGaZnO₄ of low density (5.24 g/cm³)", "defect": "an added O₂ molecule", "series": "O₂ molecules in amorphous InGaZnO₄ of low density (5.24 g/cm³), from site to site", "method": "Plane-wave PAW DFT in our DFT code, at the one k-point (¼, ¼, ¼) and at the film's own fixed lattice. r²SCAN found the structures, with the middle of a smooth cutoff at 330 eV in the searches and then at 540 eV. HSE06, DD-PBE0 and HISS are single points at those structures, at 510 eV. DD-PBE0 has 1/ε∞ = 0.307 of exact exchange, by the film's calculated ε∞, and HISS is a double range-separated hybrid. An even number of electrons was relaxed without spin, and then tested for a lower magnetic state in r²SCAN, but not in the hybrids. \"HSE06, relaxed\" is no single point, but has each structure converged again in HSE06. At each charge DFT relaxed starting structures about the site. Where a first round of those gave a form of the wanted sort, with an even number of electrons, a learned potential proposed more. The lowest form of that sort was taken, which needn't be the lowest in the cell. Where hops were searched, it then settled, step by step, into any lower minimum that it reaches with its charge kept, either over less than 0.2 eV or, if that minimum is no hop away, by a way no higher than its lowest hop. The film wasn't annealed about it. The two added O stay bonded: as a molecule at 0, a superoxide at −1 and a peroxide at −2. Unlike other even forms, the molecule was relaxed with spin, as a triplet, and has to keep at least 1.4 of its spin of 2 on its own atoms. Two separate added O may lie lower, and so may the charge −4, as two oxide ions. The first starts lay within about 3.5 Å of the chosen O, and were followed wherever they relaxed to. No dispersion correction was added, which would lower a molecule's energy in the film. Its turning and rattling are treated as harmonic vibrations, which is crude in a wide void. A hop moves the defect by over 1.5 Å, or changes which anions are bonded to each other. It keeps its charge all the way, and in r²SCAN has a barrier back of at least 0.15 eV. Ways on which the charge leaves for a band weren't aimed at, and don't count. A hop may only cross the void that it's in, and leaving that can take several times as much, so the lowest doesn't show how mobile it is. It starts beside its cell's widest void, so the barriers to leaving that are probably higher than those between narrower places. Only the triplet's moves to other voids were aimed at, and at most sites only to those in which the molecule has at least 1.6 of its spin. That shuts out narrow voids, and any where it shares its spin with the film's O. A way counts if it keeps 1.4 at every minimum, though it may have less at a saddle. Splitting, or bonding to the film's O as a singlet, may be easier. A hop's barrier is r²SCAN's highest saddle over the start, with no zero-point energy or correction for images. Where it has several, those within 0.1 eV of that one were tested too, and some lower ones, as where its prefactor is large. Its rate adds the waiting time over any of them that lengthens the wait by a quarter or more in some method. An untested one may still be the slowest. A rate is along that one way, and counts no time in any minimum but the start. A hop's end may fall further. A single hop may be undone, so these aren't the activation energies of diffusion. Climbing-image nudged elastic bands (NEBs) ran towards the likeliest neighbouring minima. A saddle was sought at each hump, and any that converged was relaxed down both sides, until saddles, or NEBs with no hump, joined the two ends, or a few rounds had run. The lowest hops found are given, with each sort of end in turn. Rates are from harmonic transition-state theory with quantum modes and no thermal expansion, times Skodje and Truhlar's tunnelling factor for a parabolic barrier. A prefactor is one saddle's rate divided by exp(−barrier/kT), so it includes the zero-point energy, which the barrier leaves out. Every method's rate has r²SCAN's prefactor, in which any other mode within 15 cm⁻¹ of zero counts as 15. The modes are the whole cell's, at the lower cutoff. Structures and charges are r²SCAN's. A way that was still unjoined after a few rounds of NEBs was dropped, unless those put it under every joined hop, in which case more were run. In, Ga and Zn count as bonded to O, F or N within 2.65, 2.35 and 2.5 Å, and to Cl within 0.35 more. Two anions are bonded within 2.1 Å, or 2.3 with Cl. A metal's count of O leaves out an added O₂. Its bond to O is broken or made if it passes that length by 0.15 Å on both sides.", "film's_making": "The film is modelled by 8 cubic, periodic and stoichiometric cells of 168 atoms, with no surface and no hydrogen of their own. A learned potential cooled each from a melt, at 10 K/ps from 1,900 to 700 K, in a swollen box that it then released, which left it less dense, with wider voids. r²SCAN relaxed the cells to zero pressure, though a cube keeps a shear stress of about 1 GPa, and aged them: it put a vacancy (neutral, and +2) or a proton at each O, or a hydride beside each metal atom, relaxed, undid that and relaxed again, and kept any form that was over 0.04 eV lower with no O–O or metal–metal bond. A wider search can still find lower ones. A sputtered or ALD film isn't made so, and its structure may differ.", "known_errors": "At 14 sites of seven such defects in two compositions, r²SCAN's search was repeated with about twice the starts and paths. Two, of F and Cl in an O's place, found lower starts and hadn't ended. Of the others' 14 lowest barriers, eight stayed within 0.05 eV, and six fell, by 3 to 23%, so a lower hop is often missed. Converged again in cells four times as large, in r²SCAN at the lower cutoff, 13 barriers moved by 0.06 eV (root mean square; 4% of their mean), and one of them by about 20%. Another, which moves 26 atoms, didn't converge there. At the same structures, 94 r²SCAN barriers, none of them O₂'s, differed in VASP by 0.05 eV (root mean square; 4% of their mean), and the oxide ion's by 9%. Against the RPA at the same structures, 131 barriers of F, Cl, N₂ and the oxide ion differed by 8% in r²SCAN, 4% in HSE06, 5% in DD-PBE0 and 14% in HISS (root mean squares, over their mean of 1.3 eV). These defects' prefactors weren't tested, and nor was the harmonic approximation.", "lab_check": "We know of no measured barrier or rate that is surely this defect's, so these values are unchecked.", "cell": {"atoms": "In24 Ga24 Zn24 O96", "side_Å": 13.19, "film's_density_g/cm³": 5.24}, "site": "cell 5, site 79, an O that was chosen beside its cell's widest void", "charges": [{"charge": "0", "start": {"it_is": "a triplet O₂ molecule", "bonds": ["O–O at 1.213 Å"], "its_anions": [{"atom": "O", "its_metals_(and_how_many_O_each_has)": "none", "Bader_charge_e": -0.03, "spin": 0.95}, {"atom": "O", "its_metals_(and_how_many_O_each_has)": "Zn at 2.40 Å (3 O)", "Bader_charge_e": -0.06, "spin": 0.91}]}, "other_charges'_lowest_forms,_with_electrons_at_the_conduction_edge": {"−1": {"away_Å": 0.5, "over_this_start,_with_that_move_but_no_barrier_eV": {"r²SCAN": -0.28, "HSE06": -0.55, "DD-PBE0": -1.09, "HISS": -1.03, "HSE06, relaxed": -0.6}}, "−2": {"away_Å": 0.8, "over_this_start,_with_that_move_but_no_barrier_eV": {"r²SCAN": -0.38, "HSE06": -0.75, "DD-PBE0": -1.73, "HISS": -1.44, "HSE06, relaxed": -0.8}}}, "search": "12 relaxations at neighbouring places, 6 NEBs and 4 saddles, some of which may be the same", "hops": "None with a converged saddle, and its charge and spin kept all the way, was found within about 3.5 eV, which doesn't show that there is none.", "notes": ["In r²SCAN, HSE06, DD-PBE0, HISS and relaxed HSE06, another charge's lowest form lies under this one, so it may sooner change its charge in a film that has free electrons. Doing so in place may take more."]}], "note_on_the_runs": "A run of rough relaxations has up to four, with the time of all and the steps of the longest.", "run_times": ["rough r²SCAN relaxations of a search, in our DFT code, 3 runs (170 atoms): 1,257 to 3,148 s each on 8 vCPUs (AMD EPYC, Intel Xeon).", "rough r²SCAN bands, with their saddles and descents, in our DFT code, 6 runs (170 atoms): 199 to 13,075 s each on 8 vCPUs (AMD EPYC, Intel Xeon)."]}